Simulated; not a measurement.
{"reaction": "RhH(CO)4 + HBr → RhBr(CO)4 + H2", "what": "Protolysis in the gas: the Br of HBr takes the place of H on Rh, and that leaves with its H.", "about": "One reaction of two uncharged molecules in the gas. The first is a precursor for atomic layer or chemical vapour deposition, a fragment of one or the product of its earlier exchanges, and the other a co-reactant, etchant, by-product or radical that it may meet. Such reactions run where doses overlap, and are only analogues of those on a surface. The reaction was listed by rule, so the same pair may react faster in another way, and its molecules may never have been made. Each is taken as a monomer, though some, such as BH3 and many of Al's, dimerise. Formulas show which atoms are joined, and no multiple bonds.", "method": {"program": "PySCF 2.15.1, in Gaussian basis sets with density fitting. Elements beyond Kr have scalar-relativistic core potentials, and lighter ones no relativity.", "search": "The learned potential OrbMol-v2 searched each molecule's shapes, conformers and spins. It sought the path from random guesses with the bonds half made, and by drawing the free molecules together, and followed each saddle down on both sides. Isomers of one complex are taken to interconvert freely.", "structures": "The lowest few forms of each molecule and the lowest path's saddles were relaxed in ωB97X-D3(BJ), in def2-TZVP with def2-SVP on C and H. So were that path's intermediates, and the reactants' complex and the deepest one where the potential binds them by over 34 kJ/mol, in one whole spin. That functional also gave the harmonic vibrations (by finite differences), the dipoles, the Mayer bond orders and the Hirshfeld charges, whose free atoms are spherical, spin-restricted Hartree–Fock ones.", "energies": "Single points on those structures in def2-TZVPD, with no counterpoise correction. ωB97M-V is the main method, and each molecule has the spin that is lowest in it. Open shells are unrestricted, and so is a singlet saddle, pair's complex or molecule with a partly filled d shell, where ωB97X-D3(BJ) finds that lower. Those states were tested for stability only in that functional, from which the others start. The d⁰ molecules of Cr, Ru and Os were tested too, unless a doubt says otherwise, but are taken as open shells only where all four functionals prefer that by 8 kJ/mol or more, since exact exchange favours it. Other singlet molecules are restricted and untested. r²SCAN has no exact exchange, and usually puts barriers too low. Spin–orbit coupling is left out, but for the levels of free O, OH and halogen atoms, which are from separate first-order PBE0 runs in our DFT code.", "CCSD(T)": "On restricted Hartree–Fock orbitals with a frozen core, in def2-TZVPP, plus MP2's change on going to def2-QZVPP. It isn't extrapolated to a complete basis. Transition metals' outer s and p shells, and the d shells of Ga to Br and In to I, are correlated in these valence bases with no counterpoise correction, which overbinds their saddles and complexes (by up to 26 kJ/mol, or 39%, in a few tests in MP2).", "thermal_terms": "Ideal gases at 1 bar, of rigid rotors with unscaled harmonic vibrations, each in one conformer. The entropy of modes under about 100 cm⁻¹ is damped by Grimme's formula. All the methods share these terms."}, "known_errors": ["Against measurements on small molecules, ωB97M-V missed three of our five marks. Its reaction enthalpies are off by 7 kJ/mol on average (8%) in 27 cases with no transition metal, which passed, and by 20 (24%) in 14 with one, which missed. Its 16 rates of abstraction are off threefold on average, which passed. Its 12 other rates are off twentyfold, and their changes between like cases by 106%, which missed. The worst are its only two of transition metals: Ti(NMe2)4 with NH3 is ten million times too slow, for no known reason, and Fe(CO)4 with H2, which changes spin, 20,000 times too fast. Its 20 activation energies are off by 7 kJ/mol (42%), which missed. In that order CCSD(T), which lacks that Ti case, is off by 6%, 16%, elevenfold, eightfold and 21%. Four more cases have no calculated rate. Nearly all the rates are of silanes and germanes, and none is of Mo, W, Ru, Rh or Ir, nor of an exchange between centres, a silylation, an addition to an oxo or a transfer of O.", "In 47 random cases with a rate, most of them small, a separate search from other random starts gave one over ten times higher in 1 (2%), by 300,000 times, and over ten times lower in 2.", "DFT refines only the potential's lowest saddle for a stage, unless that fails. "], "molecules": {"RhH(CO)4": {"spin": "singlet", "reacting_bonds": ["Rh–H 1.58 Å, order 0.78"], "charges_e": ["Rh +0.16"], "dipole_D": 0.74, "symmetry_number": 3}, "HBr": {"spin": "singlet", "reacting_bonds": ["H–Br 1.42 Å, order 0.99"], "dipole_D": 0.95, "symmetry_number": 1}, "RhBr(CO)4": {"spin": "singlet", "reacting_bonds": ["Rh–Br 2.49 Å, order 0.88"], "charges_e": ["Rh +0.21"], "dipole_D": 3.92, "symmetry_number": 3}, "H2": {"spin": "singlet", "reacting_bonds": ["H–H 0.76 Å, order 1.00"], "dipole_D": 0.0, "symmetry_number": 2}}, "reaction_enthalpy_at_298_K_kJ_mol": {"ωB97M-V": -17.4, "PW6B95-D3(BJ)": -23.4, "PBE0-D3(BJ)": -13.9, "r²SCAN-D4": -16.0, "CCSD(T)": -16.8, "range": "9.5 kJ/mol, 54% of their mean size", "signs": "agree"}, "of_which_zero_point_kJ_mol": -8.6, "reaction_entropy_at_298_K_J_mol_K": -24.3, "ωB97M-V_reaction_free_energy_at_1_bar_kJ_mol": {"100 °C": -8.0, "200 °C": -5.5, "300 °C": -3.1, "400 °C": -0.8}, "paths": [{"whole_spin": "singlet", "tries": 192, "path": "The lowest found, which DFT didn't confirm whole, so it has no rate. A lower one may exist.", "stages": [{"no_saddle_in_DFT": "The potential has one between the reactants' complex and the products' complex. DFT converged one from it, but its descents didn't reach those minima.", "electronic_energy_of_the_potentials_saddle_over_the_free_reactants_kJ_mol": {"ωB97M-V": 122.4, "PW6B95-D3(BJ)": 117.0, "PBE0-D3(BJ)": 121.5, "r²SCAN-D4": 126.8, "range": "9.8 kJ/mol, 8% of their mean size", "signs": "agree"}}]}], "run_times": ["search over shapes, conformers and spins, with the learned potential OrbMol-v2, 4 runs (2 to 10 atoms): 12 to 43 s each on 4 vCPUs (AMD EPYC, Intel Xeon).", "ωB97X-D3(BJ) relaxations and vibrations, and single points in four functionals, in PySCF, 2 runs (10 atoms): 770 to 3,341 s each on 8 vCPUs (AMD EPYC, Intel Xeon).", "ωB97X-D3(BJ) relaxations and vibrations, and single points in four functionals, in PySCF, 2 runs (2 atoms): 8 to 10 s each on 4 vCPUs (AMD EPYC).", "search for a reaction's path, with the learned potential OrbMol-v2, 2 runs (12 atoms): 245 to 679 s each on 16 vCPUs (AMD EPYC).", "ωB97X-D3(BJ) saddle search and vibrations, and single points in four functionals, in PySCF (12 atoms): 10,798 s on 8 vCPUs (AMD EPYC).", "CCSD(T) in a triple-zeta basis, and MP2 in that and a quadruple-zeta one, in PySCF (10 atoms): 1,965 s on 16 vCPUs (AMD EPYC).", "CCSD(T) in a triple-zeta basis, and MP2 in that and a quadruple-zeta one, in PySCF, 2 runs (2 atoms): 4 to 6 s each on 4 vCPUs (AMD EPYC).", "CCSD(T) in a triple-zeta basis, and MP2 in that and a quadruple-zeta one, in PySCF (10 atoms): 4,551 s on 32 vCPUs (AMD EPYC)."]}